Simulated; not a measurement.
{"material": "I-42d CuAlSe₂(110) on R-3c LaAlO₃(10-14)", "family": "junctions of semiconductors and insulators", "design": {"substrate": "LaAlO3", "film": "CuAlSe2", "fit": 1}, "method": "One abrupt interface between two stoichiometric slabs in vacuum, at 0 K, with the film strained to the substrate. Indices are on the axes of each space group's standard setting. Each crystal was relaxed beforehand in r²SCAN+rVV10 in VASP. The learned potential PET-MAD ranked its faces and endings, and with D3 chose the arrangement, and but for magnetic metals and some other magnets set the film's thinning and inner displacements and each slab's far face, which DFT holds as they are. r²SCAN+rVV10 in our DFT code (PAW, 480 eV, dipole correction) relaxed up to 6 Å on each side of the interface, and the same atoms of each slab alone, for up to three pairs of endings. The values are those of the pair with the highest work of separation less the cost of its two cuts, which is the potential's less what the bare slabs gain in DFT. Band edges are those of the unstrained bulk crystals in HSE06, plus any spin–orbit shift from r²SCAN in VASP, lined up by the atoms' potentials in each slab's middle, and followed to the interface along any field there.", "check_against_measurements": {"summary": "The valence offsets were compared with published measurements on 103 pairs, whatever face was measured, and the conduction offsets on 40, many of them derived from measured gaps. They were 0.91 and 0.93 eV off (root mean square). Half of the valence offsets were within 0.38 eV, but 19 missed by over 1 eV, and the worst by 3.9 eV. Sorted afterwards, those with a face that is said to be made neutral by a partly filled plane, or with a warning of a field, did no better than predicting no change, and those with a gap of over 6 eV were about 1.2 eV off. The work and the dipole are unchecked. About a fifth of the library was added after this comparison: most of its magnets, ordered alloys and semimetals, every crystal of over 24 atoms, and those with Pr, Nd or a noble gas.", "properties": {"valence offset": {"bar": "missed, with a mean error in a change of 0.92 eV, against a bar of 0.35 and 1.76 for predicting no change", "least_change_taken_as_resolved": "0.95 eV"}, "conduction offset": {"bar": "missed, with a mean error in a change of 0.70 eV, against a bar of 0.35 and 1.42 for predicting no change", "least_change_taken_as_resolved": "0.95 eV"}}}, "known_limit": "Our DFT code often warns that a k-mesh, which is shifted off Γ, lacks the crystal's symmetry. For 107 bulk crystals with that warning, the HSE06 gaps were within 0.1 eV of VASP's. Its effect on the slabs is untested.", "warnings": ["Nothing tests how far the two crystals would react in time, or whether this interface could be grown. Other faces, endings or oxygen contents can give very different values."], "caution": "Some of these results are doubtful; see the notes after them.", "substrate": {"formula": "LaAlO3", "space_group": "R-3c", "lattice_lengths_A": [5.35, 5.35, 13.066], "face": "(10-14)", "cells_in_the_ending": 1, "outer_planes_before_relaxing": "O₂, La₂Al₂O₂ at 1.4 Å, O₄ at 2.7 Å (the cut goes through a plane of O₄, and leaves it partly filled, with O₂)", "on_the_relaxed_bare_face": "each element's outermost atom lies at a depth of 0.0 Å for O, 0.9 Å for La and 1.1 Å for Al", "hse06_gap_eV": 5.24, "r2scan_rvv10_gap_without_spin_orbit_coupling_eV": 4.34, "spin_orbit_coupling_included": true, "bare_ionisation_energy_eV": 7.46, "bare_electron_affinity_eV": 2.21}, "film": {"formula": "CuAlSe2", "space_group": "I-42d", "lattice_lengths_A": [5.575, 5.575, 11.013], "face": "(110)", "cells_in_the_ending": 1, "outer_planes_before_relaxing": "CuAlSe₂, CuAlSe₂ at 2.0 Å", "on_the_relaxed_bare_face": "each element's outermost atom lies at a depth of 0.0 Å for Se, 1.1 Å for Al and 1.1 Å for Cu", "note": "The lattice lengths are the unstrained crystal's, and the bare levels the strained film's.", "hse06_gap_eV": 2.31, "r2scan_rvv10_gap_without_spin_orbit_coupling_eV": 1.52, "spin_orbit_coupling_included": true, "bare_ionisation_energy_eV": 5.91, "bare_electron_affinity_eV": 3.6}, "fit": "2 cells of CuAlSe₂(110) on 2 of LaAlO₃(10-14), with [1-10] along [20-2-1], in 80.9 Å² and 236 atoms; the film is strained by −2.9% and −4.1% in the plane and +2.9% along its normal", "values": {"valence_offset_eV": 3.12, "conduction_offset_eV": 0.19, "work_of_separation_J_per_m2": 1.52, "shortest_distance_across_A": 1.77, "interface_dipole_eV": 1.57, "alignment": "staggered (type II), with the lower conduction edge in LaAlO₃ and the higher valence edge in CuAlSe₂"}, "standard_errors": {}, "definitions": {"valence_offset_eV": "The film's valence edge less the substrate's.", "conduction_offset_eV": "The film's conduction edge less the substrate's.", "work_of_separation_J_per_m2": "The energy to part the interface into two relaxed slabs, with the film still strained.", "shortest_distance_across_A": "The shortest distance between an atom of the substrate and one of the film.", "interface_dipole_eV": "How far joining raises the film's levels against the substrate's, from where a common vacuum level puts them."}, "search": ["the learned potential PET-MAD, with D3's dispersion, relaxed 64 placings of 3 pairs of endings, and has a work of separation of 1.59 J/m² for this one", "LaAlO₃ ends, before relaxing and in one cell of its face, in O₂, La₂Al₂O₂ at 1.4 Å, O₄ at 2.7 Å (the cut goes through a plane of O₄, and leaves it partly filled, with O₂)", "CuAlSe₂ ends, before relaxing and in one cell of its face, in CuAlSe₂, CuAlSe₂ at 2.0 Å"], "other_endings": ["in the same DFT with LaAlO₃ ending in another arrangement of the same planes, which ranks 0.47 J/m² behind: valence offset +3.32 eV, conduction offset +0.39 eV, dipole +1.57 eV and work of separation 1.00 J/m², with a bare ionisation energy of 7.66 eV for LaAlO₃ and Al–O nearest across (its joined cell's furthest atom, of O, moved 2.40 Å; less sure, for a rearranged joined cell)", "in the same DFT with LaAlO₃ ending in O₂, La₂Al₂O₂ at 1.3 Å, O₄ at 2.6 Å (the cut goes through a plane of O₄, and leaves it partly filled, with O₂), which ranks 0.54 J/m² behind: valence offset +3.24 eV, conduction offset +0.31 eV, dipole +1.60 eV and work of separation 0.82 J/m², with a bare ionisation energy of 7.54 eV for LaAlO₃ and Al–O nearest across (its joined cell's furthest atom, of Al, moved 0.81 Å)"], "bonding": "shortest distance across 1.77 Å (Al–O, the film's atom first); contacts within 1.17 times their covalent radii and 0.7 Å of both atoms' shortest: Al–O 2.5 per nm² at 1.77–1.78 Å, Cu–O 2.5 per nm² at 2.03–2.04 Å, Se–La 4.9 per nm² at 3.03–3.17 Å", "structure": {"cell_A": [[0.0, 7.558, 0.0], [-10.699, 0.0, 0.0], [0.0, 0.0, 56.0]], "symbols": "O O La La Al Al O O O O O O La La Al Al O O O O O O La La Al Al O O O O O O La La Al Al O O O O O O La La Al Al O O O O O O La La Al Al O O O O O O La La Al Al O O O O O O La La Al Al O O O O O O La La Al Al O O O O O O La La Al Al O O O O O O La La Al Al O O O O O O La La Al Al O O O O O O La La Al Al O O O O O O La La Al Al O O O O Se Cu Al Se Se Cu Al Se Se Cu Al Se Se Cu Al Se Se Cu Al Se Se Cu Al Se Se Cu Al Se Se Cu Al Se Se Cu Al Se Se Cu Al Se Se Cu Al Se Se Cu Al Se Se Cu Al Se Se Cu Al Se Se Cu Al Se Se Cu Al Se Se Cu Al Se Se Cu Al Se Se Cu Al Se Se Cu Al Se Se Cu Al Se Se Cu Al Se Se Cu Al Se Se Cu Al Se", "substrate_atoms": 140, "positions_from_the_learned_potential_A": [[-1.02, 3.74, 6.7], [-1.03, 7.54, 6.74], [-0.08, 5.64, 7.66], [-0.06, 1.87, 7.7], [-2.51, 3.74, 7.79], [-2.53, 7.55, 7.81], [-2.75, 5.64, 7.67], [-2.87, 1.87, 7.61], [-4.1, 7.49, 8.89], [-1.42, 3.67, 9.22], [-4.04, 3.79, 8.96], [-1.48, 0.05, 9.28], [-2.7, 1.88, 10.45], [-2.7, 5.63, 10.4], [-10.69, 7.54, 10.4], [-0.01, 3.75, 10.41], [-5.22, 1.86, 10.42], [-0.09, 5.65, 10.39], [-1.34, 3.67, 11.76], [-3.92, 7.44, 11.65], [-1.23, 0.06, 11.87], [-4.02, 3.85, 11.75], [-0.0, 5.65, 13.08], [-0.0, 1.87, 13.08], [-2.67, 3.76, 13.08], [-2.67, 7.54, 13.08], [-2.52, 5.65, 13.08], [-2.83, 1.87, 13.08], [-4.09, 7.43, 14.34], [-1.26, 3.65, 14.34], [-3.94, 3.87, 14.49], [-1.41, 0.09, 14.49], [-2.67, 1.88, 15.75], [-2.67, 5.65, 15.75], [-0.0, 7.54, 15.75], [-0.0, 3.76, 15.75], [-5.2, 1.88, 15.75], [-0.15, 5.65, 15.75], [-1.41, 3.66, 17.01], [-3.94, 7.44, 17.01], [-1.26, 0.1, 17.16], [-4.09, 3.87, 17.16], [-0.0, 5.66, 18.42], [-0.0, 1.88, 18.42], [-2.67, 3.77, 18.42], [-2.67, 7.55, 18.42], [-2.52, 5.66, 18.42], [-2.83, 1.88, 18.42], [-4.01, 7.47, 19.77], [-1.24, 3.69, 19.64], [-3.91, 3.85, 19.88], [-1.36, 0.08, 19.78], [-2.68, 1.88, 21.03], [-2.68, 5.67, 21.06], [-5.37, 7.55, 21.09], [-5.35, 3.78, 21.12], [-5.23, 1.89, 21.12], [-0.1, 5.66, 21.11], [-1.5, 3.68, 22.2], [-4.16, 7.48, 22.61], [-1.36, 0.1, 22.38], [-4.21, 3.86, 22.69], [-5.5, 5.69, 23.86], [-5.46, 1.87, 23.82], [-2.62, 3.77, 23.62], [-2.64, 0.01, 23.62], [-2.6, 5.67, 23.57], [-2.86, 1.88, 23.65], [-1.21, 3.74, 24.8], [-1.5, 0.04, 25.06], [-6.37, 3.74, 6.7], [-6.38, 7.54, 6.74], [-5.43, 5.64, 7.66], [-5.41, 1.87, 7.7], [-7.86, 3.74, 7.79], [-7.88, 7.55, 7.81], [-8.1, 5.64, 7.67], [-8.22, 1.87, 7.61], [-9.45, 7.49, 8.89], [-6.76, 3.67, 9.22], [-9.39, 3.79, 8.96], [-6.83, 0.05, 9.28], [-8.05, 1.88, 10.45], [-8.05, 5.63, 10.4], [-5.34, 7.54, 10.4], [-5.36, 3.75, 10.41], [-10.57, 1.86, 10.42], [-5.44, 5.65, 10.39], [-6.69, 3.67, 11.76], [-9.26, 7.44, 11.65], [-6.58, 0.06, 11.87], [-9.37, 3.85, 11.75], [-5.35, 5.65, 13.08], [-5.35, 1.87, 13.08], [-8.02, 3.76, 13.08], [-8.02, 7.54, 13.08], [-7.87, 5.65, 13.08], [-8.17, 1.87, 13.08], [-9.44, 7.43, 14.34], [-6.61, 3.65, 14.34], [-9.29, 3.87, 14.49], [-6.76, 0.09, 14.49], [-8.02, 1.88, 15.75], [-8.02, 5.65, 15.75], [-5.35, 7.54, 15.75], [-5.35, 3.76, 15.75], [-10.55, 1.88, 15.75], [-5.5, 5.65, 15.75], [-6.76, 3.66, 17.01], [-9.29, 7.44, 17.01], [-6.61, 0.1, 17.16], [-9.44, 3.87, 17.16], [-5.35, 5.66, 18.42], [-5.35, 1.88, 18.42], [-8.02, 3.77, 18.42], [-8.02, 7.55, 18.42], [-7.87, 5.66, 18.42], [-8.17, 1.88, 18.42], [-9.36, 7.46, 19.78], [-6.6, 3.68, 19.68], [-9.26, 3.87, 19.88], [-6.69, 0.08, 19.74], [-8.03, 1.87, 21.03], [-8.02, 5.7, 21.06], [-0.01, 7.56, 21.12], [-0.01, 3.77, 21.09], [-10.56, 1.89, 21.09], [-5.44, 5.66, 21.08], [-6.79, 3.72, 22.3], [-9.48, 7.48, 22.6], [-6.77, 0.05, 22.28], [-9.59, 3.85, 22.7], [-0.14, 5.66, 23.87], [-0.1, 1.91, 23.83], [-8.01, 3.76, 23.6], [-7.95, 0.02, 23.64], [-8.01, 5.66, 23.64], [-8.16, 1.89, 23.59], [-6.84, 3.73, 25.04], [-6.56, 0.05, 24.84], [-1.23, 7.49, 49.3], [-0.23, 5.77, 48.15], [-0.33, 1.72, 48.22], [-6.65, 7.53, 48.85], [-3.82, 5.78, 46.79], [-2.11, 0.03, 47.08], [-7.84, 0.05, 46.82], [-3.77, 1.82, 46.72], [-6.55, 7.55, 44.79], [-10.44, 1.89, 44.78], [-10.47, 5.64, 44.77], [-1.17, 7.54, 44.8], [-3.85, 1.89, 42.77], [-7.76, 0.0, 42.75], [-2.45, 7.56, 42.75], [-3.85, 5.66, 42.74], [-1.17, 7.55, 40.74], [-10.44, 5.67, 40.73], [-10.47, 1.89, 40.72], [-6.52, 0.01, 40.71], [-3.85, 5.67, 38.71], [-2.41, 0.0, 38.69], [-7.8, 7.56, 38.7], [-3.85, 1.89, 38.68], [-6.52, 7.55, 36.68], [-10.44, 1.89, 36.67], [-10.47, 5.67, 36.67], [-1.17, 0.01, 36.65], [-3.85, 1.89, 34.65], [-7.76, 0.0, 34.63], [-2.45, 7.56, 34.64], [-3.85, 5.66, 34.62], [-1.17, 7.55, 32.62], [-10.44, 5.67, 32.61], [-10.47, 1.89, 32.61], [-6.52, 0.01, 32.59], [-3.85, 5.68, 30.61], [-2.4, 7.55, 30.56], [-7.79, 0.0, 30.56], [-3.83, 1.88, 30.59], [-6.53, 7.55, 28.56], [-10.38, 1.92, 28.57], [-10.46, 5.65, 28.56], [-1.13, 0.01, 28.57], [-3.84, 1.91, 26.59], [-2.39, 3.87, 26.42], [-2.42, 7.51, 26.56], [-3.91, 5.69, 26.46], [-6.58, 3.72, 49.3], [-5.58, 1.99, 48.15], [-5.68, 5.5, 48.22], [-1.3, 3.75, 48.85], [-9.17, 2.0, 46.79], [-7.46, 3.81, 47.08], [-2.49, 3.83, 46.82], [-9.12, 5.6, 46.72], [-1.2, 3.77, 44.79], [-5.09, 5.67, 44.78], [-5.12, 1.86, 44.77], [-6.52, 3.77, 44.8], [-9.19, 5.67, 42.77], [-2.41, 3.78, 42.75], [-7.8, 3.78, 42.75], [-9.2, 1.89, 42.74], [-6.52, 3.78, 40.74], [-5.09, 1.89, 40.73], [-5.12, 5.67, 40.72], [-1.17, 3.78, 40.71], [-9.19, 1.89, 38.71], [-7.76, 3.78, 38.69], [-2.45, 3.78, 38.7], [-9.2, 5.66, 38.68], [-1.17, 3.78, 36.68], [-5.09, 5.67, 36.67], [-5.12, 1.89, 36.67], [-6.52, 3.78, 36.65], [-9.19, 5.67, 34.65], [-2.41, 3.78, 34.63], [-7.8, 3.78, 34.64], [-9.2, 1.89, 34.62], [-6.52, 3.78, 32.62], [-5.09, 1.89, 32.61], [-5.12, 5.67, 32.61], [-1.17, 3.78, 32.59], [-9.18, 1.9, 30.62], [-7.74, 3.78, 30.55], [-2.44, 3.78, 30.56], [-9.19, 5.66, 30.58], [-1.18, 3.77, 28.56], [-5.03, 5.7, 28.53], [-5.12, 1.88, 28.58], [-6.48, 3.8, 28.56], [-9.17, 5.65, 26.56], [-7.77, 0.08, 26.43], [-7.76, 3.66, 26.55], [-9.3, 1.89, 26.5]], "relaxed_positions_A": [[-1.02, 3.74, 6.7], [-1.03, 7.54, 6.74], [-0.08, 5.64, 7.66], [-0.06, 1.87, 7.7], [-2.51, 3.74, 7.79], [-2.53, 7.55, 7.81], [-2.75, 5.64, 7.67], [-2.87, 1.87, 7.61], [-4.1, 7.49, 8.89], [-1.42, 3.67, 9.22], [-4.04, 3.79, 8.96], [-1.48, 0.05, 9.28], [-2.7, 1.88, 10.45], [-2.7, 5.63, 10.4], [-10.69, 7.54, 10.4], [-0.01, 3.75, 10.41], [-5.22, 1.86, 10.42], [-0.09, 5.65, 10.39], [-1.34, 3.67, 11.76], [-3.92, 7.44, 11.65], [-1.23, 0.06, 11.87], [-4.02, 3.85, 11.75], [0.0, 5.65, 13.08], [0.0, 1.87, 13.08], [-2.67, 3.76, 13.08], [-2.67, 7.54, 13.08], [-2.52, 5.65, 13.08], [-2.83, 1.87, 13.08], [-4.09, 7.43, 14.34], [-1.26, 3.65, 14.34], [-3.94, 3.87, 14.49], [-1.41, 0.09, 14.49], [-2.67, 1.88, 15.75], [-2.67, 5.65, 15.75], [0.0, 7.54, 15.75], [0.0, 3.76, 15.75], [-5.2, 1.88, 15.75], [-0.15, 5.65, 15.75], [-1.41, 3.66, 17.01], [-3.94, 7.44, 17.01], [-1.26, 0.1, 17.16], [-4.09, 3.87, 17.16], [0.0, 5.66, 18.42], [0.0, 1.88, 18.42], [-2.67, 3.77, 18.42], [-2.67, 7.55, 18.42], [-2.52, 5.66, 18.42], [-2.83, 1.88, 18.42], [-4.02, 7.47, 19.77], [-1.22, 3.68, 19.62], [-3.9, 3.86, 19.88], [-1.35, 0.09, 19.77], [-2.69, 1.88, 21.05], [-2.69, 5.67, 21.09], [-5.37, 7.55, 21.1], [-5.35, 3.78, 21.12], [-5.22, 1.89, 21.12], [-0.12, 5.66, 21.1], [-1.51, 3.67, 22.19], [-4.16, 7.46, 22.62], [-1.37, 0.11, 22.37], [-4.2, 3.87, 22.69], [-5.5, 5.69, 23.91], [-5.44, 1.87, 23.84], [-2.6, 3.77, 23.63], [-2.63, 0.01, 23.63], [-2.57, 5.68, 23.57], [-2.86, 1.88, 23.64], [-1.2, 3.74, 24.8], [-1.46, 0.04, 25.06], [-6.37, 3.74, 6.7], [-6.38, 7.54, 6.74], [-5.43, 5.64, 7.66], [-5.41, 1.87, 7.7], [-7.86, 3.74, 7.79], [-7.88, 7.55, 7.81], [-8.1, 5.64, 7.67], [-8.22, 1.87, 7.61], [-9.45, 7.49, 8.89], [-6.76, 3.67, 9.22], [-9.39, 3.79, 8.96], [-6.83, 0.05, 9.28], [-8.05, 1.88, 10.45], [-8.05, 5.63, 10.4], [-5.34, 7.54, 10.4], [-5.36, 3.75, 10.41], [-10.57, 1.86, 10.42], [-5.44, 5.65, 10.39], [-6.69, 3.67, 11.76], [-9.26, 7.44, 11.65], [-6.58, 0.06, 11.87], [-9.37, 3.85, 11.75], [-5.35, 5.65, 13.08], [-5.35, 1.87, 13.08], [-8.02, 3.76, 13.08], [-8.02, 7.54, 13.08], [-7.87, 5.65, 13.08], [-8.17, 1.87, 13.08], [-9.44, 7.43, 14.34], [-6.61, 3.65, 14.34], [-9.29, 3.87, 14.49], [-6.76, 0.09, 14.49], [-8.02, 1.88, 15.75], [-8.02, 5.65, 15.75], [-5.35, 7.54, 15.75], [-5.35, 3.76, 15.75], [-10.55, 1.88, 15.75], [-5.5, 5.65, 15.75], [-6.76, 3.66, 17.01], [-9.29, 7.44, 17.01], [-6.61, 0.1, 17.16], [-9.44, 3.87, 17.16], [-5.35, 5.66, 18.42], [-5.35, 1.88, 18.42], [-8.02, 3.77, 18.42], [-8.02, 7.55, 18.42], [-7.87, 5.66, 18.42], [-8.17, 1.88, 18.42], [-9.36, 7.46, 19.77], [-6.59, 3.67, 19.66], [-9.26, 3.87, 19.88], [-6.69, 0.1, 19.74], [-8.03, 1.87, 21.04], [-8.04, 5.69, 21.09], [-0.01, 7.56, 21.12], [-0.02, 3.78, 21.1], [-10.55, 1.89, 21.08], [-5.45, 5.66, 21.06], [-6.8, 3.72, 22.29], [-9.48, 7.47, 22.6], [-6.78, 0.05, 22.27], [-9.59, 3.86, 22.7], [-0.12, 5.67, 23.92], [-0.09, 1.9, 23.86], [-8.0, 3.76, 23.62], [-7.94, 0.02, 23.65], [-8.0, 5.66, 23.65], [-8.16, 1.89, 23.58], [-6.81, 3.73, 25.04], [-6.55, 0.05, 24.84], [-1.22, 7.5, 49.32], [-0.22, 5.78, 48.17], [-0.32, 1.72, 48.24], [-6.64, 7.54, 48.87], [-3.81, 5.78, 46.81], [-2.1, 0.04, 47.1], [-7.83, 0.05, 46.83], [-3.76, 1.83, 46.73], [-6.54, 7.56, 44.8], [-10.43, 1.9, 44.8], [-10.46, 5.65, 44.79], [-1.16, 7.55, 44.82], [-3.83, 1.9, 42.79], [-7.75, 0.01, 42.77], [-2.44, 7.56, 42.77], [-3.84, 5.67, 42.76], [-1.16, 7.56, 40.76], [-10.43, 5.68, 40.74], [-10.46, 1.89, 40.74], [-6.51, 0.01, 40.73], [-3.83, 5.68, 38.73], [-2.4, 0.01, 38.71], [-7.79, 7.56, 38.71], [-3.84, 1.89, 38.7], [-6.51, 7.56, 36.7], [-10.43, 1.9, 36.69], [-10.46, 5.67, 36.68], [-1.16, 0.01, 36.67], [-3.83, 1.9, 34.67], [-7.75, 0.01, 34.65], [-2.44, 7.56, 34.66], [-3.84, 5.67, 34.64], [-1.16, 7.56, 32.64], [-10.43, 5.68, 32.63], [-10.46, 1.89, 32.63], [-6.51, 0.01, 32.61], [-3.84, 5.68, 30.61], [-2.39, 7.55, 30.59], [-7.78, 0.01, 30.59], [-3.82, 1.88, 30.6], [-6.55, 7.57, 28.54], [-10.4, 1.95, 28.58], [-10.45, 5.66, 28.59], [-1.11, 0.03, 28.59], [-3.83, 1.89, 26.58], [-2.43, 3.86, 26.42], [-2.36, 7.53, 26.58], [-3.88, 5.73, 26.47], [-6.57, 3.72, 49.32], [-5.57, 2.0, 48.17], [-5.67, 5.5, 48.24], [-1.29, 3.76, 48.87], [-9.16, 2.0, 46.81], [-7.45, 3.81, 47.1], [-2.48, 3.83, 46.83], [-9.11, 5.61, 46.73], [-1.19, 3.78, 44.8], [-5.08, 5.68, 44.8], [-5.11, 1.87, 44.79], [-6.51, 3.77, 44.82], [-9.18, 5.68, 42.79], [-2.4, 3.79, 42.77], [-7.79, 3.78, 42.77], [-9.19, 1.89, 42.76], [-6.51, 3.78, 40.76], [-5.08, 1.9, 40.74], [-5.11, 5.67, 40.74], [-1.16, 3.79, 40.73], [-9.18, 1.9, 38.73], [-7.75, 3.79, 38.71], [-2.44, 3.78, 38.71], [-9.19, 5.67, 38.7], [-1.16, 3.78, 36.7], [-5.08, 5.68, 36.69], [-5.11, 1.89, 36.68], [-6.51, 3.79, 36.67], [-9.18, 5.68, 34.67], [-2.4, 3.79, 34.65], [-7.79, 3.78, 34.66], [-9.19, 1.89, 34.64], [-6.51, 3.78, 32.64], [-5.08, 1.9, 32.63], [-5.11, 5.67, 32.63], [-1.16, 3.79, 32.61], [-9.18, 1.91, 30.62], [-7.73, 3.78, 30.58], [-2.43, 3.79, 30.59], [-9.17, 5.66, 30.6], [-1.2, 3.79, 28.54], [-5.04, 5.74, 28.53], [-5.1, 1.89, 28.6], [-6.46, 3.82, 28.57], [-9.15, 5.63, 26.57], [-7.81, 0.07, 26.43], [-7.71, 3.66, 26.57], [-9.28, 1.92, 26.5]], "largest_force_eV_per_A": 0.035}, "notes_on_the_results": {"warnings": ["LaAlO₃'s bare levels, and so the dipole, are those of its partly filled plane, and may be far from a real surface's. So may the line-up, where the crystals hardly bond."]}, "run_times": ["structure search with the learned potential PET-MAD and D3 (236 atoms): 713 s on 16 vCPUs (Intel Xeon).", "r²SCAN+rVV10 potentials and edges of a bulk crystal in our DFT code, 2 runs (8 to 10 atoms): 7 to 9 s each on 16 vCPUs (AMD EPYC, Intel Xeon).", "HSE06 band edges of a bulk crystal in our DFT code, 2 runs (8 to 10 atoms): 6 to 10 s each on 16 vCPUs (AMD EPYC).", "r²SCAN+rVV10 relaxation of a slab in our DFT code, 7 runs (96 to 236 atoms): 81 to 1,797 s each on 16 vCPUs (AMD EPYC, Intel Xeon).", "r²SCAN+rVV10 single point of a slab in our DFT code, 7 runs (96 to 236 atoms): 63 to 677 s each on 16 vCPUs (AMD EPYC)."]}